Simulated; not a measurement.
{"formula": "Ra2ScTaO6", "space_group": "Fm-3m", "property": "Bader charges", "method": {"name": "r²SCAN, with Bader's analysis of the density", "program": "our DFT code", "known_error": "In our tests on over 100 crystals, our DFT code's and VASP's mean charges of an element differed by 0.01 e in the median, and by about 0.3 e at most, in perchlorates, where our DFT code's match a calculation with all the electrons."}, "notes": ["A Bader charge is not an oxidation state: in a salt it's usually smaller, and in an alloy it also counts how the atoms share the space.", "Our own script averages the atoms' charges, and gives any maximum of the density on a bond between two like atoms of a non-metal or metalloid to those atoms.", "The values leave out spin–orbit coupling.", "The remaining notes are on the crystal's structure and ground state.", "Nearly all the compounds of Ra from which the hull is built are copies of like elements' compounds, so a missing competing phase is likelier than usual.", "In a wide-gap oxide of Ti, V, Nb, Ta, Mo or W, the gap in r²SCAN is typically 0 to 15% below the measured edge of absorption, by our tests.", "With spin–orbit coupling a gap in r²SCAN is usually too narrow, so it needn't be nearer the real one than the gap without."], "structure": {"cell": {"a": 8.333}, "sites": [["Ra", "8c", 0.25, 0.25, 0.25], ["Sc", "4a", 0, 0, 0], ["Ta", "4b", 0.5, 0.5, 0.5], ["O", "24e", 0.2585, 0, 0]], "relaxed_in": "r²SCAN", "starting_structure": "a guess, made by putting other elements into another crystal's structure, with its cell estimated from like compounds, by learned potentials and a fit to DFT's volumes"}, "values": {"mean_charges_e": {"Ra": 1.61, "Sc": 2.11, "Ta": 2.96, "O": -1.38}, "mean_basin_volumes_Å3": {"Ra": 23.9, "Sc": 8.5, "Ta": 9.0, "O": 13.2}}, "ground_state": {"method": "r²SCAN", "program": "our DFT code", "energy_above_hull_meV_per_atom": 0, "magnetic_order": "none"}, "run_times": {"this_property": ["Our DFT code, r²SCAN single point with Bader charges (10 atoms, 7×7×7 k-mesh): 12 s on 4 vCPUs (Intel Xeon)."]}}